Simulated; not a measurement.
{"formula": "Ca2Ta2O7", "space_group": "P2_1", "property": "Bader charges", "method": {"name": "r²SCAN, with Bader's analysis of the density", "program": "our DFT code", "known_error": "In our tests on over 100 crystals, our DFT code's and VASP's mean charges of an element differed by 0.01 e in the median, and by about 0.3 e at most, in perchlorates, where our DFT code's match a calculation with all the electrons."}, "notes": ["Sites are numbered by element in the order of the structure's list, and are given only where an element's atoms differ by 0.05 e or more.", "A Bader charge is not an oxidation state: in a salt it's usually smaller, and in an alloy it also counts how the atoms share the space.", "Our own script averages the atoms' charges, and gives any maximum of the density on a bond between two like atoms of a non-metal or metalloid to those atoms.", "The values leave out spin–orbit coupling.", "The remaining notes are on the crystal's structure and ground state.", "In a wide-gap oxide of Ti, V, Nb, Ta, Mo or W, the gap in r²SCAN is typically 0 to 15% below the measured edge of absorption, by our tests."], "structure": {"cell": {"a": 7.678, "b": 5.482, "c": 13.49, "beta": 98.25}, "sites": [["Ca", "2a", 0.1392, 0, 0.065], ["Ca", "2a", 0.2278, 0.4384, 0.4096], ["Ca", "2a", 0.2825, 0.9236, 0.6229], ["Ca", "2a", 0.3601, 0.4316, 0.9071], ["Ta", "2a", 0.0302, 0.4347, 0.6124], ["Ta", "2a", 0.079, 0.9432, 0.8214], ["Ta", "2a", 0.414, 0.4481, 0.1771], ["Ta", "2a", 0.4739, 0.9346, 0.3864], ["O", "2a", 0.0172, 0.1272, 0.6824], ["O", "2a", 0.0486, 0.7142, 0.5171], ["O", "2a", 0.0752, 0.211, 0.9056], ["O", "2a", 0.1107, 0.6423, 0.7187], ["O", "2a", 0.1337, 0.7209, 0.9249], ["O", "2a", 0.1737, 0.351, 0.1982], ["O", "2a", 0.2234, 0.0062, 0.3932], ["O", "2a", 0.2712, 0.342, 0.5854], ["O", "2a", 0.3264, 0.017, 0.801], ["O", "2a", 0.3686, 0.7379, 0.1128], ["O", "2a", 0.4128, 0.2416, 0.0653], ["O", "2a", 0.428, 0.6215, 0.3205], ["O", "2a", 0.4608, 0.7135, 0.5185], ["O", "2a", 0.5, 0.1372, 0.2783]], "relaxed_in": "r²SCAN", "starting_structure": "a guess, made by putting other elements into another crystal's structure, and relaxing or resizing it with learned potentials"}, "values": {"mean_charges_e": {"Ca": 1.63, "Ta": 2.99, "O": -1.32}, "charges_of_unlike_sites_e": {"Ca1": 1.64, "Ca2": 1.61, "Ca3": 1.6, "Ca4": 1.66, "O1": -1.34, "O2": -1.38, "O3": -1.3, "O4": -1.28, "O5": -1.28, "O6": -1.32, "O7": -1.32, "O8": -1.35, "O9": -1.34, "O10": -1.24, "O11": -1.32, "O12": -1.34, "O13": -1.38, "O14": -1.27}, "mean_basin_volumes_Å3": {"Ca": 11.8, "Ta": 9.2, "O": 14.1}}, "ground_state": {"method": "r²SCAN", "program": "our DFT code", "energy_above_hull_meV_per_atom": 0, "magnetic_order": "none"}, "run_times": {"this_property": ["Our DFT code, r²SCAN single point with Bader charges (44 atoms, 80 k-points): 50 s on 16 vCPUs (AMD EPYC)."]}}